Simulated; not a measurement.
{"formula": "Y6NiRu", "space_group": "Pmc2_1", "property": "Bader charges", "method": {"name": "r²SCAN, with Bader's analysis of the density", "program": "our DFT code", "known_error": "In our tests on over 100 crystals, our DFT code's and VASP's mean charges of an element differed by 0.01 e in the median, and by about 0.3 e at most, in perchlorates, where our DFT code's match a calculation with all the electrons."}, "notes": ["Sites are numbered by element in the order of the structure's list, and are given only where an element's atoms differ by 0.05 e or more.", "A Bader charge is not an oxidation state: in a salt it's usually smaller, and in an alloy it also counts how the atoms share the space.", "Our own script averages the atoms' charges, and gives any maximum of the density on a bond between two like atoms of a non-metal or metalloid to those atoms.", "Electrons between the atoms, as in an electride, count as an atom's unless the density has a maximum there."], "caution": "The crystal's structure or ground state is in some doubt; see the notes after the results.", "structure": {"cell": {"a": 9.445, "b": 6.392, "c": 7.105}, "sites": [["Y", "2a", 0, 0.1095, 0], ["Y", "2b", 0.5, 0.3851, 0.0843], ["Y", "4c", 0.1841, 0.4255, 0.3653], ["Y", "4c", 0.3186, 0.0702, 0.7165], ["Ni", "2a", 0, 0.3016, 0.6516], ["Ru", "2b", 0.5, 0.2156, 0.4292]], "relaxed_in": "r²SCAN", "starting_structure": "a guess, made by putting other elements into another crystal's structure, and relaxing or resizing it with learned potentials"}, "values": {"mean_charges_e": {"Y": 0.96, "Ni": -2.65, "Ru": -3.09}, "charges_of_unlike_sites_e": {"Y1": 0.99, "Y2": 1.07, "Y3": 0.92, "Y4": 0.92}, "mean_basin_volumes_Å3": {"Y": 23.4, "Ni": 34.6, "Ru": 39.6}}, "ground_state": {"method": "r²SCAN", "program": "our DFT code", "energy_above_hull_meV_per_atom": 14, "magnetic_order": "ferromagnetic", "kind_of_order_is_decided_in_this_method": false}, "notes_on_the_results": {"notes": ["The remaining notes are on the crystal's structure and ground state.", "DFT often gives a metal weak moments that the real one lacks, so this one's may not be real."]}, "run_times": {"this_property": ["Our DFT code, r²SCAN single point with Bader charges (16 atoms, 240 k-points, spin-polarised): 2.7 min on 16 vCPUs (AMD EPYC)."]}}